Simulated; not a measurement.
{"reaction": "MoH2(O)Cl2 + SiH4 → MoH3(O)Cl + SiH3Cl", "what": "Exchange of ligands in the gas: Cl on Mo changes places with H on the Si of SiH4.", "about": "One reaction of two uncharged molecules in the gas. The first is a precursor for atomic layer or chemical vapour deposition, a fragment of one or the product of its earlier exchanges, and the other a co-reactant, etchant, by-product or radical that it may meet. Such reactions run where doses overlap, and are only analogues of those on a surface. The reaction was listed by rule, so the same pair may react faster in another way, and its molecules may never have been made. Each is taken as a monomer, though some, such as BH3 and many of Al's, dimerise. Formulas show which atoms are joined, and no multiple bonds.", "method": {"program": "PySCF 2.15.1, in Gaussian basis sets with density fitting. Elements beyond Kr have scalar-relativistic core potentials, and lighter ones no relativity.", "search": "The learned potential OrbMol-v2 searched each molecule's shapes, conformers and spins. It sought the path from random guesses with the bonds half made, and by drawing the free molecules together, and followed each saddle down on both sides. Isomers of one complex are taken to interconvert freely.", "structures": "The lowest few forms of each molecule and the lowest path's saddles were relaxed in ωB97X-D3(BJ), in def2-TZVP with def2-SVP on C and H. So were that path's intermediates, and the reactants' complex and the deepest one where the potential binds them by over 34 kJ/mol, in one whole spin. That functional also gave the harmonic vibrations (by finite differences), the dipoles, the Mayer bond orders and the Hirshfeld charges, whose free atoms are spherical, spin-restricted Hartree–Fock ones.", "energies": "Single points on those structures in def2-TZVPD, with no counterpoise correction. ωB97M-V is the main method, and each molecule has the spin that is lowest in it. Open shells are unrestricted, and so is a singlet saddle, pair's complex or molecule with a partly filled d shell, where ωB97X-D3(BJ) finds that lower. Those states were tested for stability only in that functional, from which the others start. The d⁰ molecules of Cr, Ru and Os were tested too, unless a doubt says otherwise, but are taken as open shells only where all four functionals prefer that by 8 kJ/mol or more, since exact exchange favours it. Other singlet molecules are restricted and untested. r²SCAN has no exact exchange, and usually puts barriers too low. Spin–orbit coupling is left out, but for the levels of free O, OH and halogen atoms, which are from separate first-order PBE0 runs in our DFT code.", "CCSD(T)": "On restricted Hartree–Fock orbitals with a frozen core, in def2-TZVPP, plus MP2's change on going to def2-QZVPP. It isn't extrapolated to a complete basis. Transition metals' outer s and p shells, and the d shells of Ga to Br and In to I, are correlated in these valence bases with no counterpoise correction, which overbinds their saddles and complexes (by up to 26 kJ/mol, or 39%, in a few tests in MP2).", "thermal_terms": "Ideal gases at 1 bar, of rigid rotors with unscaled harmonic vibrations, each in one conformer. The entropy of modes under about 100 cm⁻¹ is damped by Grimme's formula. All the methods share these terms."}, "known_errors": ["Against measurements on small molecules, ωB97M-V missed three of our five marks. Its reaction enthalpies are off by 7 kJ/mol on average (8%) in 27 cases with no transition metal, which passed, and by 20 (24%) in 14 with one, which missed. Its 16 rates of abstraction are off threefold on average, which passed. Its 12 other rates are off twentyfold, and their changes between like cases by 106%, which missed. The worst are its only two of transition metals: Ti(NMe2)4 with NH3 is ten million times too slow, for no known reason, and Fe(CO)4 with H2, which changes spin, 20,000 times too fast. Its 20 activation energies are off by 7 kJ/mol (42%), which missed. In that order CCSD(T), which lacks that Ti case, is off by 6%, 16%, elevenfold, eightfold and 21%. Four more cases have no calculated rate. Nearly all the rates are of silanes and germanes, and none is of Mo, W, Ru, Rh or Ir, nor of an exchange between centres, a silylation, an addition to an oxo or a transfer of O.", "In 47 random cases with a rate, most of them small, a separate search from other random starts gave one over ten times higher in 1 (2%), by 300,000 times, and over ten times lower in 2.", "DFT refines only the potential's lowest saddle for a stage, unless that fails. "], "molecules": {"MoH2(O)Cl2": {"spin": "singlet", "reacting_bonds": ["Mo–Cl 2.27 Å, order 1.02"], "charges_e": ["Mo +0.71"], "dipole_D": 0.7, "symmetry_number": 1}, "SiH4": {"spin": "singlet", "reacting_bonds": ["Si–H 1.48 Å, order 0.96"], "charges_e": ["Si +0.29"], "dipole_D": 0.0, "symmetry_number": 12}, "MoH3(O)Cl": {"spin": "singlet", "reacting_bonds": ["Mo–H 1.66 Å, order 0.92"], "charges_e": ["Mo +0.66"], "dipole_D": 0.86, "symmetry_number": 1}, "SiH3Cl": {"spin": "singlet", "reacting_bonds": ["Si–Cl 2.05 Å, order 1.13"], "charges_e": ["Si +0.34"], "dipole_D": 1.34, "symmetry_number": 3}}, "reaction_enthalpy_at_298_K_kJ_mol": {"ωB97M-V": -4.4, "PW6B95-D3(BJ)": 5.3, "PBE0-D3(BJ)": 3.9, "r²SCAN-D4": 11.3, "CCSD(T)": 1.1, "range": "15.7 kJ/mol, of values near zero", "signs": "differ"}, "of_which_zero_point_kJ_mol": 2.0, "reaction_entropy_at_298_K_J_mol_K": 15.5, "ωB97M-V_reaction_free_energy_at_1_bar_kJ_mol": {"100 °C": -10.2, "200 °C": -11.9, "300 °C": -13.5, "400 °C": -15.2}, "paths": [{"whole_spin": "singlet", "tries": 192, "path": "The lowest found, which DFT didn't confirm whole, so it has no rate. A lower one may exist.", "stages": [{"no_saddle_in_DFT": "The potential has one between the reactants' complex and the products' complex. DFT converged one from it, but its descents didn't reach those minima.", "electronic_energy_of_the_potentials_saddle_over_the_free_reactants_kJ_mol": {"ωB97M-V": 76.0, "PW6B95-D3(BJ)": 66.0, "PBE0-D3(BJ)": 64.7, "r²SCAN-D4": 69.8, "range": "11.3 kJ/mol, 16% of their mean size", "signs": "agree"}}]}], "doubts": ["Some of these results are doubtful; see the notes after them."], "notes_on_the_results": {"doubts": ["In DFT a singlet complex of the two, or a descent from their saddle, relaxed to a form with a new H–H bond, which isn't listed. So the pair may lose H2 instead of giving these products.", "On the potential the singlet saddle's descent towards the reactants stops in a strained form, about 61 kJ/mol over them. The way between the two wasn't sought, so the barrier may be higher."]}, "run_times": ["search over shapes, conformers and spins, with the learned potential OrbMol-v2, 4 runs (5 to 6 atoms): 12 to 26 s each on 4 vCPUs (AMD EPYC, Intel Xeon).", "ωB97X-D3(BJ) relaxations and vibrations, and single points in four functionals, in PySCF, 3 runs (6 atoms): 109 to 150 s each on 8 vCPUs (AMD EPYC).", "search for forms with the ligands in other places, with the learned potential OrbMol-v2, 2 runs (6 atoms): 31 to 33 s each on 4 vCPUs (AMD EPYC).", "ωB97X-D3(BJ) relaxations and vibrations, and single points in four functionals, in PySCF, 3 runs (5 to 6 atoms): 24 to 131 s each on 4 vCPUs (AMD EPYC).", "search for a reaction's path, with the learned potential OrbMol-v2, 2 runs (11 atoms): 287 to 356 s each on 16 vCPUs (AMD EPYC).", "ωB97X-D3(BJ) saddle search and vibrations, and single points in four functionals, in PySCF (11 atoms): 1,967 s on 8 vCPUs (AMD EPYC).", "CCSD(T) in a triple-zeta basis, and MP2 in that and a quadruple-zeta one, in PySCF, 2 runs (6 atoms): 95 to 190 s each on 8 vCPUs (AMD EPYC).", "CCSD(T) in a triple-zeta basis, and MP2 in that and a quadruple-zeta one, in PySCF, 2 runs (5 atoms): 24 to 38 s each on 4 vCPUs (AMD EPYC)."]}